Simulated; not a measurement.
{"material": "I-42d ZnSnAs₂(100) on P2₁/m HfSe₃(101)", "family": "junctions of semiconductors and insulators", "design": {"substrate": "HfSe3", "film": "ZnSnAs2", "fit": 1}, "method": "One abrupt interface between two stoichiometric slabs in vacuum, at 0 K, with the film strained to the substrate. Indices are on the axes of each space group's standard setting. Each crystal was relaxed beforehand in r²SCAN+rVV10 in VASP. The learned potential PET-MAD ranked its faces and endings, and with D3 chose the arrangement, and but for magnetic metals and some other magnets set the film's thinning and inner displacements and each slab's far face, which DFT holds as they are. r²SCAN+rVV10 in our DFT code (PAW, 480 eV, dipole correction) relaxed up to 6 Å on each side of the interface, and the same atoms of each slab alone, for up to three pairs of endings. The values are those of the pair with the highest work of separation less the cost of its two cuts, which is the potential's less what the bare slabs gain in DFT. Band edges are those of the unstrained bulk crystals in HSE06, plus any spin–orbit shift from r²SCAN in VASP, lined up by the atoms' potentials in each slab's middle, and followed to the interface along any field there.", "check_against_measurements": {"summary": "The valence offsets were compared with published measurements on 103 pairs, whatever face was measured, and the conduction offsets on 40, many of them derived from measured gaps. They were 0.91 and 0.93 eV off (root mean square). Half of the valence offsets were within 0.38 eV, but 19 missed by over 1 eV, and the worst by 3.9 eV. Sorted afterwards, those with a face that is said to be made neutral by a partly filled plane, or with a warning of a field, did no better than predicting no change, and those with a gap of over 6 eV were about 1.2 eV off. The work and the dipole are unchecked. About a fifth of the library was added after this comparison: most of its magnets, ordered alloys and semimetals, every crystal of over 24 atoms, and those with Pr, Nd or a noble gas.", "properties": {"valence offset": {"bar": "missed, with a mean error in a change of 0.92 eV, against a bar of 0.35 and 1.76 for predicting no change", "least_change_taken_as_resolved": "0.95 eV"}, "conduction offset": {"bar": "missed, with a mean error in a change of 0.70 eV, against a bar of 0.35 and 1.42 for predicting no change", "least_change_taken_as_resolved": "0.95 eV"}}}, "warnings": ["Nothing tests how far the two crystals would react in time, or whether this interface could be grown. Other faces, endings or oxygen contents can give very different values."], "caution": "Some of these results are doubtful; see the notes after them.", "substrate": {"formula": "HfSe3", "space_group": "P2_1/m", "lattice_lengths_A": [5.377, 3.723, 9.495], "face": "(101)", "cells_in_the_ending": 1, "outer_planes_before_relaxing": "Se, HfSe at 1.9 Å (the cut goes through a plane of Se₂, and leaves it partly filled, with Se)", "on_the_relaxed_bare_face": "each element's outermost atom lies at a depth of 0.0 Å for Se and 2.0 Å for Hf", "hse06_gap_eV": 0.83, "r2scan_rvv10_gap_without_spin_orbit_coupling_eV": 0.45, "spin_orbit_coupling_included": true, "bare_ionisation_energy_eV": 5.36, "bare_electron_affinity_eV": 4.54}, "film": {"formula": "ZnSnAs2", "space_group": "I-42d", "lattice_lengths_A": [5.851, 5.851, 11.709], "face": "(100)", "cells_in_the_ending": 1, "outer_planes_before_relaxing": "As₂, Zn₂Sn₂ at 1.6 Å, As₄ at 3.1 Å (the cut goes through a plane of As₄, and leaves it partly filled, with As₂)", "on_the_relaxed_bare_face": "each element's outermost atom lies at a depth of 0.0 Å for As, 1.6 Å for Sn and 1.7 Å for Zn", "note": "The lattice lengths are the unstrained crystal's, and the bare levels the strained film's.", "hse06_gap_eV": 0.64, "r2scan_rvv10_gap_without_spin_orbit_coupling_eV": 0.35, "spin_orbit_coupling_included": true, "bare_ionisation_energy_eV": 4.97, "bare_electron_affinity_eV": 4.33}, "fit": "2 cells of ZnSnAs₂(100) on 3 of HfSe₃(101), with [010] along [010], in 128.5 Å² and 248 atoms; the film is strained by −1.8% and −4.5% in the plane and +3.2% along its normal", "values": {"valence_offset_eV": 0.06, "conduction_offset_eV": -0.12, "work_of_separation_J_per_m2": 0.72, "shortest_distance_across_A": 2.4, "interface_dipole_eV": -0.33, "alignment": "between types I and II, as the two valence edges are nearly level"}, "standard_errors": {}, "definitions": {"valence_offset_eV": "The film's valence edge less the substrate's.", "conduction_offset_eV": "The film's conduction edge less the substrate's.", "work_of_separation_J_per_m2": "The energy to part the interface into two relaxed slabs, with the film still strained.", "shortest_distance_across_A": "The shortest distance between an atom of the substrate and one of the film.", "interface_dipole_eV": "How far joining raises the film's levels against the substrate's, from where a common vacuum level puts them."}, "search": ["the learned potential PET-MAD, with D3's dispersion, relaxed 64 placings of 4 pairs of endings, and has a work of separation of 0.69 J/m² for this one", "HfSe₃ ends, before relaxing and in one cell of its face, in Se, HfSe at 1.9 Å (the cut goes through a plane of Se₂, and leaves it partly filled, with Se)", "ZnSnAs₂ ends, before relaxing and in one cell of its face, in As₂, Zn₂Sn₂ at 1.6 Å, As₄ at 3.1 Å (the cut goes through a plane of As₄, and leaves it partly filled, with As₂)"], "other_endings": ["in the same DFT with HfSe₃ ending in Se₂, HfSe at 1.4 Å, HfSe at 1.9 Å, which ranks 0.16 J/m² behind: valence offset +0.11 eV, conduction offset −0.08 eV, dipole −0.39 eV and work of separation 0.51 J/m², with a bare ionisation energy of 5.47 eV for HfSe₃ and Zn–Se nearest across (its joined cell's furthest atom, of As, moved 1.11 Å)", "in the same DFT with HfSe₃ ending in Se₂, HfSe at 1.4 Å, HfSe at 1.9 Å and ZnSnAs₂ ending in ZnSn, As₄ at 1.5 Å, Zn₂Sn₂ at 2.9 Å (the cut goes through a plane of Zn₂Sn₂, and leaves it partly filled, with ZnSn), which ranks 0.33 J/m² behind: valence offset +0.41 eV, conduction offset +0.22 eV, dipole −0.72 eV and work of separation 0.40 J/m², with a bare ionisation energy of 5.47 eV for HfSe₃, a bare ionisation energy of 4.34 eV for ZnSnAs₂ and Zn–Se nearest across (its joined cell's furthest atom, of Sn, moved 1.55 Å; less sure, for a rearranged joined cell and a rearranged bare slab)"], "bonding": "shortest distance across 2.40 Å (Zn–Se, the film's atom first); contacts within 1.17 times their covalent radii and 0.7 Å of both atoms' shortest: Zn–Se 3.1 per nm² at 2.40–2.64 Å, Sn–Se 1.6 per nm² at 2.57–2.62 Å", "structure": {"cell_A": [[11.169, 0.0, 0.0], [0.0, 11.502, 0.0], [0.0, 0.0, 64.0]], "symbols": "Se Hf Se Se Se Se Se Hf Hf Se Se Se Se Se Se Hf Hf Se Se Se Se Se Se Hf Hf Se Se Se Se Se Se Hf Hf Se Se Se Se Se Hf Se Se Hf Se Se Se Se Se Hf Hf Se Se Se Se Se Se Hf Hf Se Se Se Se Se Se Hf Hf Se Se Se Se Se Se Hf Hf Se Se Se Se Se Hf Se Se Hf Se Se Se Se Se Hf Hf Se Se Se Se Se Se Hf Hf Se Se Se Se Se Se Hf Hf Se Se Se Se Se Se Hf Hf Se Se Se Se Se Hf Se As As Zn Zn Sn Sn As As As As Zn Zn Sn Sn As As As As Zn Zn Sn Sn As As As As Zn Zn Sn Sn As As As As Zn Zn Sn Sn As As As As Zn Zn Sn Sn As As As As Zn Zn Sn Sn As As As As Zn Zn Sn Sn As As As As Zn Zn Sn Sn As As As As Zn Zn Sn Sn As As As As Zn Zn Sn Sn As As As As Zn Zn Sn Sn As As As As Zn Zn Sn Sn As As As As Zn Zn Sn Sn As As As As Zn Zn Sn Sn As As As As Zn Zn Sn Sn As As", "substrate_atoms": 120, "positions_from_the_learned_potential_A": [[0.93, 6.09, 7.47], [2.79, 6.3, 9.49], [0.93, 4.34, 9.07], [0.93, 7.95, 10.43], [0.93, 2.5, 11.73], [2.79, 5.43, 12.05], [2.79, 9.07, 13.15], [0.93, 7.09, 13.14], [2.79, 3.08, 13.64], [0.93, 1.07, 13.6], [0.93, 4.69, 14.78], [2.79, 7.66, 15.03], [0.93, 10.87, 16.15], [2.79, 2.34, 16.41], [2.79, 5.96, 17.51], [0.93, 3.95, 17.54], [2.79, 11.49, 18.05], [0.93, 9.49, 18.07], [0.93, 1.6, 19.18], [2.79, 4.57, 19.43], [0.93, 7.78, 20.55], [2.79, 10.75, 20.81], [2.79, 2.87, 21.92], [0.93, 0.86, 21.94], [2.79, 8.41, 22.45], [0.93, 6.4, 22.47], [0.93, 10.02, 23.58], [2.79, 1.48, 23.83], [0.93, 4.69, 24.96], [2.79, 7.66, 25.21], [2.78, 11.27, 26.39], [0.94, 9.29, 26.36], [2.8, 5.24, 26.8], [0.9, 3.25, 26.81], [0.94, 6.88, 27.9], [2.79, 9.83, 28.3], [2.81, 4.29, 29.37], [2.75, 7.88, 30.86], [1.04, 5.97, 30.39], [2.99, 4.89, 32.47], [4.65, 6.09, 7.47], [6.51, 6.3, 9.49], [4.65, 4.34, 9.07], [4.65, 7.95, 10.43], [4.65, 2.5, 11.73], [6.51, 5.43, 12.05], [6.51, 9.07, 13.15], [4.65, 7.09, 13.14], [6.51, 3.08, 13.64], [4.66, 1.07, 13.6], [4.65, 4.69, 14.78], [6.52, 7.66, 15.03], [4.65, 10.87, 16.15], [6.52, 2.34, 16.41], [6.52, 5.96, 17.51], [4.65, 3.95, 17.54], [6.52, 11.49, 18.05], [4.65, 9.49, 18.07], [4.65, 1.6, 19.18], [6.52, 4.57, 19.43], [4.65, 7.78, 20.55], [6.52, 10.75, 20.81], [6.52, 2.87, 21.92], [4.65, 0.86, 21.94], [6.52, 8.41, 22.45], [4.65, 6.4, 22.47], [4.65, 10.02, 23.58], [6.52, 1.48, 23.83], [4.65, 4.69, 24.96], [6.52, 7.66, 25.21], [6.52, 11.27, 26.42], [4.65, 9.29, 26.37], [6.51, 5.26, 26.84], [4.68, 3.25, 26.81], [4.66, 6.93, 27.92], [6.52, 9.85, 28.3], [6.47, 4.41, 29.53], [6.45, 7.38, 31.75], [4.53, 6.05, 30.4], [7.94, 4.05, 32.5], [8.38, 6.09, 7.47], [10.24, 6.3, 9.49], [8.37, 4.34, 9.07], [8.38, 7.95, 10.43], [8.37, 2.5, 11.73], [10.24, 5.43, 12.05], [10.23, 9.07, 13.15], [8.37, 7.09, 13.14], [10.24, 3.08, 13.64], [8.38, 1.07, 13.6], [8.38, 4.69, 14.78], [10.24, 7.66, 15.03], [8.38, 10.87, 16.15], [10.24, 2.34, 16.41], [10.24, 5.96, 17.51], [8.38, 3.95, 17.54], [10.24, 11.49, 18.05], [8.38, 9.49, 18.07], [8.38, 1.6, 19.18], [10.24, 4.57, 19.43], [8.38, 7.78, 20.55], [10.24, 10.75, 20.81], [10.24, 2.87, 21.92], [8.38, 0.86, 21.94], [10.24, 8.41, 22.45], [8.38, 6.4, 22.47], [8.38, 10.02, 23.58], [10.24, 1.48, 23.83], [8.38, 4.69, 24.96], [10.24, 7.66, 25.21], [10.23, 11.27, 26.34], [8.37, 9.27, 26.36], [10.23, 5.25, 26.84], [8.37, 3.27, 26.85], [8.36, 6.88, 28.0], [10.25, 9.91, 28.27], [10.31, 4.28, 29.61], [10.24, 7.89, 30.65], [8.46, 5.86, 30.56], [10.64, 6.59, 32.59], [0.74, 7.22, 56.5], [8.02, 5.38, 56.53], [9.23, 11.2, 54.5], [7.36, 3.82, 54.81], [9.92, 6.3, 54.9], [7.47, 9.16, 54.94], [8.36, 1.83, 53.68], [11.15, 10.26, 53.44], [0.1, 4.7, 53.36], [8.48, 7.58, 53.15], [7.02, 6.12, 51.9], [9.85, 8.99, 51.84], [6.98, 0.36, 51.95], [9.78, 3.2, 51.91], [0.05, 7.56, 50.52], [8.27, 4.68, 50.39], [8.58, 10.44, 50.39], [0.05, 1.81, 50.26], [9.82, 0.38, 48.88], [7.03, 3.24, 48.88], [9.82, 6.12, 48.88], [7.03, 9.0, 48.88], [8.42, 1.81, 47.5], [11.07, 10.43, 47.37], [0.2, 4.69, 47.37], [8.43, 7.56, 47.24], [7.03, 6.13, 45.86], [9.82, 9.0, 45.86], [7.03, 0.36, 45.86], [9.82, 3.25, 45.86], [0.05, 7.56, 44.47], [8.27, 4.68, 44.35], [8.58, 10.44, 44.35], [0.05, 1.81, 44.22], [9.82, 0.38, 42.84], [7.03, 3.24, 42.84], [9.82, 6.12, 42.84], [7.03, 9.0, 42.84], [8.42, 1.81, 41.45], [11.07, 10.43, 41.33], [0.2, 4.69, 41.33], [8.43, 7.56, 41.2], [7.03, 6.13, 39.82], [9.82, 9.0, 39.82], [7.03, 0.36, 39.82], [9.82, 3.25, 39.82], [0.05, 7.56, 38.43], [8.27, 4.68, 38.31], [8.58, 10.44, 38.31], [0.05, 1.81, 38.18], [9.85, 0.35, 36.79], [6.99, 3.28, 36.82], [9.8, 6.14, 36.76], [7.04, 8.98, 36.81], [8.36, 1.78, 35.55], [0.01, 10.43, 35.3], [0.16, 4.62, 35.27], [8.38, 7.57, 35.09], [7.02, 6.03, 33.72], [9.55, 9.36, 33.91], [7.1, 0.41, 33.72], [9.84, 2.97, 33.83], [8.96, 10.92, 32.13], [10.73, 1.2, 32.07], [6.32, 7.22, 56.5], [2.44, 5.38, 56.53], [3.64, 11.2, 54.5], [1.77, 3.82, 54.81], [4.33, 6.3, 54.9], [1.88, 9.16, 54.94], [2.77, 1.83, 53.68], [5.57, 10.26, 53.44], [5.69, 4.7, 53.36], [2.89, 7.58, 53.15], [1.43, 6.12, 51.9], [4.26, 8.99, 51.84], [1.39, 0.36, 51.95], [4.2, 3.2, 51.91], [5.63, 7.56, 50.52], [2.69, 4.68, 50.39], [2.99, 10.44, 50.39], [5.63, 1.81, 50.26], [4.24, 0.38, 48.88], [1.44, 3.24, 48.88], [4.24, 6.12, 48.88], [1.44, 9.0, 48.88], [2.84, 1.81, 47.5], [5.48, 10.43, 47.37], [5.78, 4.69, 47.37], [2.84, 7.56, 47.24], [1.45, 6.13, 45.86], [4.24, 9.0, 45.86], [1.44, 0.36, 45.86], [4.24, 3.25, 45.86], [5.63, 7.56, 44.47], [2.69, 4.68, 44.35], [2.99, 10.44, 44.35], [5.63, 1.81, 44.22], [4.24, 0.38, 42.84], [1.44, 3.24, 42.84], [4.24, 6.12, 42.84], [1.44, 9.0, 42.84], [2.84, 1.81, 41.45], [5.48, 10.43, 41.33], [5.78, 4.69, 41.33], [2.84, 7.56, 41.2], [1.45, 6.13, 39.82], [4.24, 9.0, 39.82], [1.44, 0.36, 39.82], [4.24, 3.25, 39.82], [5.63, 7.56, 38.43], [2.69, 4.68, 38.31], [2.99, 10.44, 38.31], [5.63, 1.81, 38.18], [4.24, 0.37, 36.77], [1.42, 3.26, 36.84], [4.23, 6.14, 36.77], [1.46, 9.01, 36.84], [2.72, 1.78, 35.47], [5.6, 10.46, 35.3], [5.74, 4.67, 35.27], [2.92, 7.73, 35.13], [1.6, 6.11, 34.04], [4.09, 9.42, 33.75], [1.53, 0.32, 33.66], [4.26, 3.04, 33.85], [3.47, 11.0, 32.04], [5.18, 1.32, 32.08]], "relaxed_positions_A": [[0.93, 6.09, 7.47], [2.79, 6.3, 9.49], [0.93, 4.34, 9.07], [0.93, 7.95, 10.43], [0.93, 2.5, 11.73], [2.79, 5.43, 12.05], [2.79, 9.07, 13.15], [0.93, 7.09, 13.14], [2.79, 3.08, 13.64], [0.93, 1.07, 13.6], [0.93, 4.69, 14.78], [2.79, 7.66, 15.03], [0.93, 10.87, 16.15], [2.79, 2.34, 16.41], [2.79, 5.96, 17.51], [0.93, 3.95, 17.54], [2.79, 11.49, 18.05], [0.93, 9.49, 18.07], [0.93, 1.6, 19.18], [2.79, 4.57, 19.43], [0.93, 7.78, 20.55], [2.79, 10.75, 20.81], [2.79, 2.87, 21.92], [0.93, 0.86, 21.94], [2.79, 8.41, 22.45], [0.93, 6.4, 22.47], [0.93, 10.02, 23.58], [2.79, 1.48, 23.83], [0.93, 4.69, 24.96], [2.79, 7.66, 25.21], [2.79, 11.27, 26.38], [0.94, 9.29, 26.35], [2.8, 5.25, 26.81], [0.91, 3.27, 26.83], [0.93, 6.91, 27.88], [2.78, 9.85, 28.3], [2.8, 4.33, 29.38], [2.75, 7.88, 30.86], [1.01, 6.0, 30.36], [3.03, 4.88, 32.5], [4.65, 6.09, 7.47], [6.51, 6.3, 9.49], [4.65, 4.34, 9.07], [4.65, 7.95, 10.43], [4.65, 2.5, 11.73], [6.51, 5.43, 12.05], [6.51, 9.07, 13.15], [4.65, 7.09, 13.14], [6.51, 3.08, 13.64], [4.66, 1.07, 13.6], [4.65, 4.69, 14.78], [6.52, 7.66, 15.03], [4.65, 10.87, 16.15], [6.52, 2.34, 16.41], [6.52, 5.96, 17.51], [4.65, 3.95, 17.54], [6.52, 11.49, 18.05], [4.65, 9.49, 18.07], [4.65, 1.6, 19.18], [6.52, 4.57, 19.43], [4.65, 7.78, 20.55], [6.52, 10.75, 20.81], [6.52, 2.87, 21.92], [4.65, 0.86, 21.94], [6.52, 8.41, 22.45], [4.65, 6.4, 22.47], [4.65, 10.02, 23.58], [6.52, 1.48, 23.83], [4.65, 4.69, 24.96], [6.52, 7.66, 25.21], [6.52, 11.27, 26.42], [4.64, 9.29, 26.36], [6.51, 5.28, 26.84], [4.67, 3.26, 26.83], [4.67, 6.94, 27.92], [6.52, 9.83, 28.29], [6.47, 4.42, 29.55], [6.46, 7.4, 31.75], [4.56, 6.06, 30.4], [7.93, 4.04, 32.49], [8.38, 6.09, 7.47], [10.24, 6.3, 9.49], [8.37, 4.34, 9.07], [8.38, 7.95, 10.43], [8.37, 2.5, 11.73], [10.24, 5.43, 12.05], [10.23, 9.07, 13.15], [8.37, 7.09, 13.14], [10.24, 3.08, 13.64], [8.38, 1.07, 13.6], [8.38, 4.69, 14.78], [10.24, 7.66, 15.03], [8.38, 10.87, 16.15], [10.24, 2.34, 16.41], [10.24, 5.96, 17.51], [8.38, 3.95, 17.54], [10.24, 11.49, 18.05], [8.38, 9.49, 18.07], [8.38, 1.6, 19.18], [10.24, 4.57, 19.43], [8.38, 7.78, 20.55], [10.24, 10.75, 20.81], [10.24, 2.87, 21.92], [8.38, 0.86, 21.94], [10.24, 8.41, 22.45], [8.38, 6.4, 22.47], [8.38, 10.02, 23.58], [10.24, 1.48, 23.83], [8.38, 4.69, 24.96], [10.24, 7.66, 25.21], [10.23, 11.27, 26.34], [8.38, 9.27, 26.35], [10.23, 5.27, 26.85], [8.37, 3.29, 26.86], [8.36, 6.89, 27.99], [10.25, 9.9, 28.27], [10.3, 4.28, 29.61], [10.21, 7.92, 30.65], [8.46, 5.87, 30.55], [10.63, 6.6, 32.59], [0.75, 7.22, 56.5], [8.03, 5.39, 56.53], [9.24, 11.2, 54.5], [7.36, 3.82, 54.81], [9.93, 6.3, 54.91], [7.48, 9.16, 54.95], [8.37, 1.83, 53.69], [11.16, 10.27, 53.44], [0.11, 4.7, 53.36], [8.48, 7.58, 53.16], [7.03, 6.12, 51.9], [9.85, 9.0, 51.84], [6.99, 0.37, 51.95], [9.79, 3.2, 51.91], [0.06, 7.56, 50.52], [8.28, 4.69, 50.39], [8.59, 10.44, 50.39], [0.06, 1.81, 50.26], [9.83, 0.38, 48.88], [7.04, 3.25, 48.88], [9.83, 6.12, 48.88], [7.04, 9.01, 48.88], [8.43, 1.81, 47.5], [11.07, 10.44, 47.37], [0.21, 4.69, 47.37], [8.44, 7.57, 47.24], [7.04, 6.13, 45.86], [9.83, 9.0, 45.86], [7.04, 0.37, 45.86], [9.83, 3.26, 45.86], [0.06, 7.56, 44.48], [8.28, 4.69, 44.35], [8.59, 10.44, 44.35], [0.06, 1.81, 44.22], [9.83, 0.38, 42.84], [7.04, 3.25, 42.84], [9.83, 6.12, 42.84], [7.04, 9.01, 42.84], [8.43, 1.81, 41.46], [11.07, 10.44, 41.33], [0.21, 4.69, 41.33], [8.44, 7.57, 41.2], [7.04, 6.13, 39.82], [9.83, 9.0, 39.82], [7.04, 0.37, 39.82], [9.83, 3.26, 39.82], [0.06, 7.56, 38.44], [8.28, 4.69, 38.31], [8.59, 10.44, 38.31], [0.06, 1.81, 38.18], [9.86, 0.35, 36.79], [7.01, 3.29, 36.82], [9.81, 6.14, 36.77], [7.05, 8.98, 36.82], [8.37, 1.78, 35.55], [0.02, 10.42, 35.31], [0.17, 4.64, 35.26], [8.39, 7.57, 35.09], [7.03, 6.02, 33.7], [9.57, 9.36, 33.91], [7.11, 0.4, 33.75], [9.84, 2.99, 33.84], [8.98, 10.92, 32.15], [10.73, 1.2, 32.09], [6.33, 7.22, 56.5], [2.45, 5.39, 56.53], [3.65, 11.2, 54.5], [1.78, 3.82, 54.81], [4.34, 6.3, 54.91], [1.89, 9.16, 54.95], [2.78, 1.83, 53.69], [5.58, 10.27, 53.44], [5.7, 4.7, 53.36], [2.9, 7.58, 53.16], [1.44, 6.12, 51.9], [4.27, 9.0, 51.84], [1.4, 0.37, 51.95], [4.21, 3.2, 51.91], [5.64, 7.56, 50.52], [2.7, 4.69, 50.39], [3.0, 10.44, 50.39], [5.64, 1.81, 50.26], [4.25, 0.38, 48.88], [1.45, 3.25, 48.88], [4.25, 6.12, 48.88], [1.45, 9.01, 48.88], [2.85, 1.81, 47.5], [5.49, 10.44, 47.37], [5.79, 4.69, 47.37], [2.85, 7.57, 47.24], [1.45, 6.13, 45.86], [4.24, 9.0, 45.86], [1.45, 0.37, 45.86], [4.25, 3.26, 45.86], [5.64, 7.56, 44.48], [2.7, 4.69, 44.35], [3.0, 10.44, 44.35], [5.64, 1.81, 44.22], [4.25, 0.38, 42.84], [1.45, 3.25, 42.84], [4.25, 6.12, 42.84], [1.45, 9.01, 42.84], [2.85, 1.81, 41.46], [5.49, 10.44, 41.33], [5.79, 4.69, 41.33], [2.85, 7.57, 41.2], [1.45, 6.13, 39.82], [4.24, 9.0, 39.82], [1.45, 0.37, 39.82], [4.25, 3.26, 39.82], [5.64, 7.56, 38.44], [2.7, 4.69, 38.31], [3.0, 10.44, 38.31], [5.64, 1.81, 38.18], [4.25, 0.38, 36.77], [1.43, 3.28, 36.84], [4.24, 6.13, 36.78], [1.47, 9.0, 36.84], [2.71, 1.78, 35.48], [5.61, 10.46, 35.33], [5.77, 4.68, 35.28], [2.94, 7.72, 35.13], [1.62, 6.11, 34.01], [4.1, 9.43, 33.78], [1.52, 0.32, 33.68], [4.27, 3.04, 33.89], [3.48, 11.0, 32.06], [5.19, 1.33, 32.12]], "largest_force_eV_per_A": 0.038}, "notes_on_the_results": {"known_limit": "Our DFT code often warns that a k-mesh, which is shifted off Γ, lacks the crystal's symmetry. For 107 bulk crystals with that warning, the HSE06 gaps were within 0.1 eV of VASP's. Its effect on the slabs is untested. ", "warnings": ["HfSe₃'s bare levels, and so the dipole, are those of its partly filled plane, and may be far from a real surface's. So may the line-up, where the crystals hardly bond.", "ZnSnAs₂'s bare levels, and so the dipole, are those of its partly filled plane, and may be far from a real surface's. So may the line-up, where the crystals hardly bond.", "The joined cell has rearranged, moving an atom of Se in HfSe₃ by 3.1 Å, and another search could end elsewhere.", "The crystals have begun to react or mix, and the values include that. These atoms have lost at least half of their shortest bonds to their own crystal, and are bonded to the other: 3 Se of HfSe₃ (from Se to Zn)."]}, "run_times": ["structure search with the learned potential PET-MAD and D3 (248 atoms): 678 s on 16 vCPUs (AMD EPYC).", "r²SCAN+rVV10 potentials and edges of a bulk crystal in our DFT code, 2 runs (8 atoms): 6 s each on 16 vCPUs (AMD EPYC).", "HSE06 band edges of a bulk crystal in our DFT code, 2 runs (8 atoms): 9 to 15 s each on 16 vCPUs (AMD EPYC).", "r²SCAN+rVV10 relaxation of a slab in our DFT code, 3 runs (248 atoms): 540 to 1,202 s each on 60 vCPUs (AMD EPYC, Intel Xeon).", "r²SCAN+rVV10 single point of a slab in our DFT code, 3 runs (248 atoms): 272 to 295 s each on 60 vCPUs (Intel Xeon).", "r²SCAN+rVV10 relaxation of a slab in our DFT code, 4 runs (120 to 128 atoms): 234 to 562 s each on 16 vCPUs (Intel Xeon).", "r²SCAN+rVV10 single point of a slab in our DFT code, 4 runs (120 to 128 atoms): 197 to 292 s each on 16 vCPUs (Intel Xeon).", "r²SCAN+rVV10 relaxation of a slab in our DFT code, with no result as it stopped with an error, 6 runs: 360 to 613 s each on 16 vCPUs (Intel Xeon).", "r²SCAN+rVV10 single point of a slab in our DFT code, with no result as it stopped with an error, 6 runs: 335 to 570 s each on 16 vCPUs (Intel Xeon)."]}